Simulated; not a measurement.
{"series": "S at the grain boundaries of Ag (fcc)", "what_changes": "the boundary", "about": "These values are gathered from the members' own records, and the series may have further members that aren't given here. A pair of members is compared in the methods that have both. The methods disagree on it if two put it in opposite orders, each by more than any stated margin, and it's otherwise too close to tell if one is within that margin. Signs are counted likewise. A percentage is null where the mean size is within the margin. Agreement between methods doesn't show that they're right.", "quantities": [{"quantity": "segregation energy, in eV: the guest's lowest form at the boundary less its lowest in the bulk, so negative where it's bound", "methods_and_checks": ["r²SCAN relaxations, from a learned potential's search, with the other methods as single points on those structures, scaled to their own lattices. They're at 0 K, with one guest in a small periodic cell. In our tests on 14 cases in metals, twice the area moved the lowest segregation energy by 0.04 eV on average (6% of the mean size, and at most 0.20 eV), and the change in the work of separation by 0.05 eV on average (5% of the mean size, and at most 0.39 eV). Harder searches on other potentials found a form over 0.05 eV lower, in the bulk or at the boundary, in none of 40 random cases, and on the faces in 1 of 40. This sort missed its lab check, of segregation energies in metals. Differences between guests' enthalpies in one metal were off by 0.43 eV, or 139% of their measured size. The median of three of our higher-energy boundaries stood for a polycrystal. Ours is the lowest site's energy at 0 K, while a measurement is made hot, and averages over many sites."], "members": [{"member": "Σ11 (113)[1-10] symmetric tilt boundary", "r²SCAN": -0.09, "PBEsol": -0.13, "RPBE": -0.08}, {"member": "Σ9 (221)[1-10] symmetric tilt boundary", "r²SCAN": -0.38, "PBEsol": -0.43, "RPBE": -0.34}, {"member": "Σ5 (310)[001] symmetric tilt boundary", "r²SCAN": -0.56, "PBEsol": -0.59, "RPBE": -0.51}, {"member": "Σ5 (210)[001] symmetric tilt boundary", "r²SCAN": -0.57, "PBEsol": -0.64, "RPBE": -0.51}], "agreement": {"margin": 0.05, "all methods": {"on_each_member's_sign": {"agree": 4, "disagree": 0}, "on_each_pair's_order": {"agree": 5, "disagree": 0, "too_close_to_tell": 1}}, "PBEsol against r²SCAN": {"on_each_member's_sign": {"agree": 4, "disagree": 0}, "on_each_pair's_order": {"agree": 5, "disagree": 0, "too_close_to_tell": 1}, "mean_difference": -0.0475, "mean_absolute_difference_as_percent_of_the_mean_size": 11.9, "mean_absolute_difference_in_changes_between_members_as_percent_of_their_mean_size": 8.0}, "RPBE against r²SCAN": {"on_each_member's_sign": {"agree": 4, "disagree": 0}, "on_each_pair's_order": {"agree": 5, "disagree": 0, "too_close_to_tell": 1}, "mean_difference": 0.04, "mean_absolute_difference_as_percent_of_the_mean_size": 10.0, "mean_absolute_difference_in_changes_between_members_as_percent_of_their_mean_size": 9.9}}}, {"quantity": "change in the ideal work of separation, in eV for each guest, when the boundary is parted into two free faces, with the guest in its lowest form on or just under either face", "methods_and_checks": ["r²SCAN relaxations, from a learned potential's search, with the other methods as single points on those structures, scaled to their own lattices. They're at 0 K, with one guest in a small periodic cell. In our tests on 14 cases in metals, twice the area moved the lowest segregation energy by 0.04 eV on average (6% of the mean size, and at most 0.20 eV), and the change in the work of separation by 0.05 eV on average (5% of the mean size, and at most 0.39 eV). Harder searches on other potentials found a form over 0.05 eV lower, in the bulk or at the boundary, in none of 40 random cases, and on the faces in 1 of 40. This sort passed its lab check, of the sign of a guest's effect on cohesion in metals. Most of those measurements are loose, and the size of the change is unchecked."], "members": [{"member": "Σ11 (113)[1-10] symmetric tilt boundary", "r²SCAN": -1.26, "PBEsol": -1.28, "RPBE": -1.1}, {"member": "Σ9 (221)[1-10] symmetric tilt boundary", "r²SCAN": -0.95, "PBEsol": -0.96, "RPBE": -0.81}, {"member": "Σ5 (310)[001] symmetric tilt boundary", "r²SCAN": -0.88, "PBEsol": -0.92, "RPBE": -0.8}, {"member": "Σ5 (210)[001] symmetric tilt boundary", "r²SCAN": -0.83, "PBEsol": -0.83, "RPBE": -0.71}], "agreement": {"margin": 0.05, "all methods": {"on_each_member's_sign": {"agree": 4, "disagree": 0}, "on_each_pair's_order": {"agree": 4, "disagree": 0, "too_close_to_tell": 2}}, "PBEsol against r²SCAN": {"on_each_member's_sign": {"agree": 4, "disagree": 0}, "on_each_pair's_order": {"agree": 4, "disagree": 0, "too_close_to_tell": 2}, "mean_difference": -0.0175, "mean_absolute_difference_as_percent_of_the_mean_size": 1.8, "mean_absolute_difference_in_changes_between_members_as_percent_of_their_mean_size": 9.6}, "RPBE against r²SCAN": {"on_each_member's_sign": {"agree": 4, "disagree": 0}, "on_each_pair's_order": {"agree": 4, "disagree": 0, "too_close_to_tell": 2}, "mean_difference": 0.125, "mean_absolute_difference_as_percent_of_the_mean_size": 12.8, "mean_absolute_difference_in_changes_between_members_as_percent_of_their_mean_size": 19.1}}}]}